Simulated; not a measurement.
{"formula": "Hf6BSb2", "space_group": "P-62m", "property": "Bader charges", "method": {"name": "r²SCAN, with Bader's analysis of the density", "program": "our DFT code", "known_error": "In our tests on over 100 crystals, our DFT code's and VASP's mean charges of an element differed by 0.01 e in the median, and by about 0.3 e at most, in perchlorates, where our DFT code's match a calculation with all the electrons."}, "notes": ["Sites are numbered by element in the order of the structure's list, and are given only where an element's atoms differ by 0.05 e or more.", "A Bader charge is not an oxidation state: in a salt it's usually smaller, and in an alloy it also counts how the atoms share the space.", "Our own script averages the atoms' charges, and gives any maximum of the density on a bond between two like atoms of a non-metal or metalloid to those atoms.", "Electrons between the atoms, as in an electride, count as an atom's unless the density has a maximum there.", "The values leave out spin–orbit coupling."], "structure": {"cell": {"a": 7.457, "c": 3.683}, "sites": [["Hf", "3f", 0.3919, 0, 0], ["Hf", "3g", 0.7692, 0, 0.5], ["B", "1a", 0, 0, 0], ["Sb", "2d", "1/3", "2/3", 0.5]], "relaxed_in": "r²SCAN", "starting_structure": "a guess, made by putting other elements into another crystal's structure, and relaxing or resizing it with learned potentials"}, "values": {"mean_charges_e": {"Hf": 0.94, "B": -2.0, "Sb": -1.81}, "charges_of_unlike_sites_e": {"Hf1": 0.96, "Hf2": 0.91}, "mean_basin_volumes_Å3": {"Hf": 17.3, "B": 16.3, "Sb": 28.6}}, "ground_state": {"method": "r²SCAN", "program": "our DFT code", "energy_above_hull_meV_per_atom": 0, "magnetic_order": "none"}, "run_times": {"this_property": ["Our DFT code, r²SCAN single point with Bader charges (9 atoms, 686 k-points): 55 s on 4 vCPUs (Intel Xeon)."]}}